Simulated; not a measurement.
{"formula": "Ra2H2Po", "space_group": "I4/mmm", "property": "band gap", "method": {"name": "HSE06, without phonons or spin–orbit coupling, but for the values that name the coupling", "program": "dft", "known_error": "We have no test against measurement on compounds of Po or At, and in our tests on 56 of Tl, Pb or Bi, HSE06 without spin–orbit coupling missed the measured gap by 0.5 eV on average, and was usually too wide."}, "notes": ["HSE06's band edges were sought on its k-mesh, at points where the ground state's bands lie at or near their edges, and where its own levels pointed to a narrower gap. So a place that symmetry doesn't fix is usually taken from those bands, and is only rough.", "The change that spin–orbit coupling makes to the gap is from HSE06 made self-consistent with it.", "In our tests on 16 gaps under 4 eV, HSE06 with the coupling was 0.2 eV narrower than measured on average, and it can be 1 eV narrower in an ionic crystal.", "Coordinates of k are in the reciprocal axes of the conventional cell.", "The remaining notes are on the crystal's structure and ground state.", "Nearly all the compounds of Po and Ra from which the hull is built are copies of like elements' compounds, so a missing competing phase is likelier than usual."], "values": {"band_gap_eV": 2.23, "gap_type": "indirect, but nearly direct", "valence_top_at": "near k = (0.23, 0, 1)", "conduction_bottom_at": "zone-boundary point k = (0, 0, 1)", "least_direct_gap_eV": 2.25, "least_direct_gap_at": "zone-boundary point k = (0, 0, 1)", "band_gap_with_spin_orbit_eV": 1.49, "gap_type_with_spin_orbit": "indirect", "least_direct_gap_with_spin_orbit_eV": 1.52}, "structure": {"cell": {"a": 4.577, "c": 14.289}, "sites": [["Ra", "4e", 0, 0, 0.357], ["H", "4d", 0, 0.5, 0.25], ["Po", "2a", 0, 0, 0]], "relaxed_in": "r²SCAN+rVV10", "starting_structure": "a guess, made by putting other elements into another crystal's structure, with its cell estimated from like compounds, by learned potentials and a fit to DFT's volumes"}, "ground_state": {"method": "r²SCAN+rVV10", "program": "dft", "energy_above_hull_meV_per_atom": 0, "band_gap_eV": 1.88, "band_gap_with_spin_orbit_eV": 1.21, "magnetic_order": "none"}, "run_times": {"this_property": ["HSE06 single point with band energies, 2 runs (5 atoms): 10 s (32 k-points, bands at 1 k-point) and 15 s (75 k-points, bands at 4 k-points) on 16 vCPUs (Intel Xeon).", "HSE06+SOC single point with band energies (5 atoms, 32 k-points, bands at 1 k-point): 1.9 min on 32 vCPUs (Intel Xeon).", "Together these used 67 vCPU-minutes."]}}